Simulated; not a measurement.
{"formula": "Sc3Mo3Ru10B4", "space_group": "Amm2", "property": "orbital make-up of the electronic states", "method": {"name": "r²SCAN, with Löwdin's projections of the states", "program": "our DFT code", "known_error": "In our tests on 61 crystals, our DFT code and VASP agreed within 0.05 eV on a centre and 1 point on a share nine times in ten, but another choice of orbitals often changes a share by 10 to 60% of itself, and typically moves a centre by 0.1 eV, or by 0.3 for an early metal's d and 0.7 for a metal's p."}, "notes": ["Our DFT code projects the states on free atoms' orbitals, made orthogonal by Löwdin's method, and our own script averages over energy, so counts and shares are approximate.", "A shell's centre is the mean energy of the middle 80% of its filled states, over all its element's atoms, and its marks are the means around their 10% and 90% points. Its count includes its share of the bonds, so a formally empty shell has one too.", "Energies are from the Fermi level, and states are counted down to −12 eV, or −17 for Sc 3d, Mo 4d and B 2p. A shell may have gaps between its marks, so its centre is a mean and needn't be a level. Weight in a distant band can pull a mark far out, and the centre too.", "Densities of states are of both spins, and are converged to about 5%, except beside narrow peaks and in dips. Those at the Fermi level are averaged over about 0.1 eV, so beside a steep edge they take in its tail.", "The rest of the states lies in shells that aren't named, such as most elements' outer s, or in no orbital, as between the atoms. Most metals' empty p shells aren't projected on, so their neighbours' counts and shares take in part of that weight.", "The d shell of Sc is wide enough to take in part of the neighbours' states, so its weight in the filled states and at the Fermi level can be too high."], "values": {"filled_shells": {"Sc 3d": {"electrons_per_atom": 1.8, "centre_eV": -2.22, "lower_mark_eV": -5.1, "upper_mark_eV": -0.5}, "Mo 4d": {"electrons_per_atom": 5.0, "centre_eV": -3.21, "lower_mark_eV": -5.2, "upper_mark_eV": -0.9}, "Ru 4d": {"electrons_per_atom": 7.2, "centre_eV": -2.84, "lower_mark_eV": -5.4, "upper_mark_eV": -0.8}, "B 2p": {"electrons_per_atom": 2.4, "centre_eV": -4.17, "lower_mark_eV": -6.0, "upper_mark_eV": -1.2}}, "states_at_the_fermi_level_per_eV_per_atom": 0.3, "mean_states_per_eV_per_atom_in_ranges_from_the_fermi_level": {"−1.5 to 0 eV": 0.85, "−0.3 to 0 eV": 0.49, "0 to 0.3 eV": 0.26, "0 to 1.5 eV": 0.58}, "shares_at_the_fermi_level_percent": {"Ru 4d": 50, "Mo 4d": 17, "Sc 3d": 10, "B 2p": 9, "the rest": 14}, "states_at_the_fermi_level_per_eV_per_atom_of_its_element": {"Sc 3d": 0.2, "Mo 4d": 0.35, "Ru 4d": 0.3, "B 2p": 0.13}}, "structure": {"cell": {"a": 3.007, "b": 13.211, "c": 13.275}, "sites": [["Sc", "2a", 0, 0, 0], ["Sc", "4d", 0, 0.1744, 0.3236], ["Mo", "2a", 0, 0, 0.6486], ["Mo", "4d", 0, 0.2464, 0.0736], ["Ru", "2b", 0.5, 0, 0.327], ["Ru", "2b", 0.5, 0, 0.8183], ["Ru", "4e", 0.5, 0.1037, 0.5089], ["Ru", "4e", 0.5, 0.1075, 0.1482], ["Ru", "4e", 0.5, 0.1721, 0.7138], ["Ru", "4e", 0.5, 0.1781, 0.9299], ["B", "2a", 0, 0, 0.2054], ["B", "2a", 0, 0, 0.446], ["B", "4d", 0, 0.1223, 0.8243]], "relaxed_in": "r²SCAN", "starting_structure": "a guess, made by putting other elements into another crystal's structure, and relaxing or resizing it with learned potentials"}, "ground_state": {"method": "r²SCAN", "program": "our DFT code", "energy_above_hull_meV_per_atom": 0, "magnetic_order": "none"}, "notes_on_the_results": {"notes": ["Within 1.5 eV of the Fermi level the density of states, per eV and atom and averaged over about 0.1 eV, is highest (1.32) at +1.35 eV. Within 1.5 eV of the Fermi level it is lowest (0.24) at +0.65 eV."]}, "run_times": {"this_property": ["Our DFT code, r²SCAN single point with density of states (20 atoms, 192 k-points, 1,078-point k-mesh for the density of states): 1.9 min on 16 vCPUs (AMD EPYC)."]}}